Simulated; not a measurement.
{"series": "The 180° wall on (21-30), an IDB* with a kink every 2½ cells, whose step moves those kinks, in AlN, on its own relaxed lattice, with a defect at (0.333, 0.667, 0) and (0.333, 0.667, 0.5) of the non-polar parent's cell, in a supercell of 216 sites", "what_changes": "the defect", "about": "These values are gathered from the members' own records, and the series may have further members that aren't given here. A pair of members is compared in the methods that have both. The methods disagree on it if two put it in opposite orders, each by more than any stated margin, and it's otherwise too close to tell if one is within that margin. Signs are counted likewise. A percentage is null where the mean size is within the margin. Agreement between methods doesn't show that they're right.", "quantities": [{"quantity": "the defect's binding energy to the wall, in eV", "methods_and_checks": ["Plane-wave PAW DFT at 0 K in the DFT code. The structures are r²SCAN+rVV10's, and the other methods are single points on those, scaled to their own lattices. No measured binding energy was found. In cells of 1.5 to 2.25 times the area, those of 54 cases in wurtzites changed on average by 7% of their mean size (one more took another form), three in PbTiO₃ by 27% and nine in HfO₂ by 23%."], "members": [{"member": "Sc in place of Al paired with O in place of N, with a charge of +1", "r²SCAN+rVV10": 0.146, "r²SCAN": 0.139, "PBEsol": 0.149, "LDA": 0.153, "HSE06": 0.157}, {"member": "Sc in place of Al paired with a vacancy of N, with a charge of +1", "r²SCAN+rVV10": 0.223, "r²SCAN": 0.214, "PBEsol": 0.242, "LDA": 0.256, "HSE06": 0.243}], "agreement": {"margin": 0.02, "all methods": {"on_each_member's_sign": {"agree": 2, "disagree": 0}, "on_each_pair's_order": {"agree": 1, "disagree": 0}}, "r²SCAN against r²SCAN+rVV10": {"on_each_member's_sign": {"agree": 2, "disagree": 0}, "on_each_pair's_order": {"agree": 1, "disagree": 0}, "mean_difference": -0.008, "mean_absolute_difference_as_percent_of_the_mean_size": 4.3, "mean_absolute_difference_in_changes_between_members_as_percent_of_their_mean_size": 2.6}, "PBEsol against r²SCAN+rVV10": {"on_each_member's_sign": {"agree": 2, "disagree": 0}, "on_each_pair's_order": {"agree": 1, "disagree": 0}, "mean_difference": 0.011, "mean_absolute_difference_as_percent_of_the_mean_size": 6.0, "mean_absolute_difference_in_changes_between_members_as_percent_of_their_mean_size": 20.8}, "LDA against r²SCAN+rVV10": {"on_each_member's_sign": {"agree": 2, "disagree": 0}, "on_each_pair's_order": {"agree": 1, "disagree": 0}, "mean_difference": 0.02, "mean_absolute_difference_as_percent_of_the_mean_size": 10.8, "mean_absolute_difference_in_changes_between_members_as_percent_of_their_mean_size": 33.8}, "HSE06 against r²SCAN+rVV10": {"on_each_member's_sign": {"agree": 2, "disagree": 0}, "on_each_pair's_order": {"agree": 1, "disagree": 0}, "mean_difference": 0.0155, "mean_absolute_difference_as_percent_of_the_mean_size": 8.4, "mean_absolute_difference_in_changes_between_members_as_percent_of_their_mean_size": 11.7}}}, {"quantity": "the barrier of the step through the defect, as the mean of its two directions, less the clean wall's, in eV", "methods_and_checks": ["Plane-wave PAW DFT at 0 K in the DFT code. The structures are r²SCAN+rVV10's, and the other methods are single points on those, scaled to their own lattices. These barriers are for a periodic cell, and none has been checked against a measurement. In AlN eight defects' effects on one changed by 100% of their mean size, on average, in a cell of twice the area."], "members": [{"member": "Sc in place of Al paired with O in place of N, with a charge of +1", "r²SCAN+rVV10": -0.34, "r²SCAN": -0.328, "PBEsol": -0.324, "LDA": -0.341, "HSE06": -0.321}, {"member": "Sc in place of Al paired with a vacancy of N, with a charge of +1", "r²SCAN+rVV10": -0.424, "r²SCAN": -0.413, "PBEsol": -0.411, "LDA": -0.428, "HSE06": -0.405}], "agreement": {"margin": 0.02, "all methods": {"on_each_member's_sign": {"agree": 2, "disagree": 0}, "on_each_pair's_order": {"agree": 1, "disagree": 0}}, "r²SCAN against r²SCAN+rVV10": {"on_each_member's_sign": {"agree": 2, "disagree": 0}, "on_each_pair's_order": {"agree": 1, "disagree": 0}, "mean_difference": 0.0115, "mean_absolute_difference_as_percent_of_the_mean_size": 3.0, "mean_absolute_difference_in_changes_between_members_as_percent_of_their_mean_size": 1.2}, "PBEsol against r²SCAN+rVV10": {"on_each_member's_sign": {"agree": 2, "disagree": 0}, "on_each_pair's_order": {"agree": 1, "disagree": 0}, "mean_difference": 0.0145, "mean_absolute_difference_as_percent_of_the_mean_size": 3.8, "mean_absolute_difference_in_changes_between_members_as_percent_of_their_mean_size": 3.6}, "LDA against r²SCAN+rVV10": {"on_each_member's_sign": {"agree": 2, "disagree": 0}, "on_each_pair's_order": {"agree": 1, "disagree": 0}, "mean_difference": -0.0025, "mean_absolute_difference_as_percent_of_the_mean_size": 0.7, "mean_absolute_difference_in_changes_between_members_as_percent_of_their_mean_size": 3.6}, "HSE06 against r²SCAN+rVV10": {"on_each_member's_sign": {"agree": 2, "disagree": 0}, "on_each_pair's_order": {"agree": 1, "disagree": 0}, "mean_difference": 0.019, "mean_absolute_difference_as_percent_of_the_mean_size": 5.0, "mean_absolute_difference_in_changes_between_members_as_percent_of_their_mean_size": 0.0}}}, {"quantity": "the highest climb to pass the defect, in the harder direction, less the clean wall's barrier, in eV", "methods_and_checks": ["Plane-wave PAW DFT at 0 K in the DFT code. The structures are r²SCAN+rVV10's, and the other methods are single points on those, scaled to their own lattices. These barriers are for a periodic cell, and none has been checked against a measurement. In AlN eight defects' effects on one changed by 100% of their mean size, on average, in a cell of twice the area."], "members": [{"member": "Sc in place of Al paired with O in place of N, with a charge of +1", "r²SCAN+rVV10": 0.523, "r²SCAN": 0.514, "PBEsol": 0.478, "LDA": 0.494, "HSE06": 0.522}, {"member": "Sc in place of Al paired with a vacancy of N, with a charge of +1", "r²SCAN+rVV10": 0.563, "r²SCAN": 0.553, "PBEsol": 0.508, "LDA": 0.539, "HSE06": 0.566}], "agreement": {"margin": 0.02, "all methods": {"on_each_member's_sign": {"agree": 2, "disagree": 0}, "on_each_pair's_order": {"agree": 1, "disagree": 0}}, "r²SCAN against r²SCAN+rVV10": {"on_each_member's_sign": {"agree": 2, "disagree": 0}, "on_each_pair's_order": {"agree": 1, "disagree": 0}, "mean_difference": -0.0095, "mean_absolute_difference_as_percent_of_the_mean_size": 1.7, "mean_absolute_difference_in_changes_between_members_as_percent_of_their_mean_size": 2.5}, "PBEsol against r²SCAN+rVV10": {"on_each_member's_sign": {"agree": 2, "disagree": 0}, "on_each_pair's_order": {"agree": 1, "disagree": 0}, "mean_difference": -0.05, "mean_absolute_difference_as_percent_of_the_mean_size": 9.2, "mean_absolute_difference_in_changes_between_members_as_percent_of_their_mean_size": 25.0}, "LDA against r²SCAN+rVV10": {"on_each_member's_sign": {"agree": 2, "disagree": 0}, "on_each_pair's_order": {"agree": 1, "disagree": 0}, "mean_difference": -0.0265, "mean_absolute_difference_as_percent_of_the_mean_size": 4.9, "mean_absolute_difference_in_changes_between_members_as_percent_of_their_mean_size": 12.5}, "HSE06 against r²SCAN+rVV10": {"on_each_member's_sign": {"agree": 2, "disagree": 0}, "on_each_pair's_order": {"agree": 1, "disagree": 0}, "mean_difference": 0.001, "mean_absolute_difference_as_percent_of_the_mean_size": 0.4, "mean_absolute_difference_in_changes_between_members_as_percent_of_their_mean_size": 10.0}}}]}